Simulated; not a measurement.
{"formula": "La4AuAl3", "space_group": "P4/mmm", "property": "orbital make-up of the electronic states", "method": {"name": "r²SCAN, with Löwdin's projections of the states", "program": "our DFT code", "known_error": "In our tests on 61 crystals, our DFT code and VASP agreed within 0.05 eV on a centre and 1 point on a share nine times in ten, but another choice of orbitals often changes a share by 10 to 60% of itself, and typically moves a centre by 0.1 eV, or by 0.3 for an early metal's d and 0.7 for a metal's p."}, "notes": ["Our DFT code projects the states on free atoms' orbitals, made orthogonal by Löwdin's method, and our own script averages over energy, so counts and shares are approximate.", "A shell's centre is the mean energy of the middle 80% of its filled states, over all its element's atoms, and its marks are the means around their 10% and 90% points. Its count includes its share of the bonds, so a formally empty shell has one too.", "Energies are from the Fermi level, and states are counted down to −12 eV, or −17 for La 5d and Al 3p. A shell may have gaps between its marks, so its centre is a mean and needn't be a level. Weight in a distant band can pull a mark far out, and the centre too.", "Densities of states are of both spins, and are converged to about 5%, except beside narrow peaks and in dips. Those at the Fermi level are averaged over about 0.1 eV, so beside a steep edge they take in its tail.", "The rest of the states lies in shells that aren't named, such as most elements' outer s, or in no orbital, as between the atoms. Most metals' empty p shells aren't projected on, so their neighbours' counts and shares take in part of that weight.", "The d shell of La is wide enough to take in part of the neighbours' states, so its weight in the filled states and at the Fermi level can be too high.", "The f shell of La is empty in the free atom, so its count is mixed in from other states, and its weight in the filled states and at the Fermi level depends much on the projection.", "These states are calculated without spin–orbit coupling, which would split Au 5d."], "structure": {"cell": {"a": 3.702, "c": 16.027}, "sites": [["La", "2g", 0, 0, 0.1225], ["La", "2g", 0, 0, 0.3742], ["Au", "1c", 0.5, 0.5, 0], ["Al", "1d", 0.5, 0.5, 0.5], ["Al", "2h", 0.5, 0.5, 0.2467]], "relaxed_in": "r²SCAN", "starting_structure": "a guess, made by putting other elements into a known structure and scaling its cell"}, "values": {"filled_shells": {"La 5d": {"electrons_per_atom": 2.3, "centre_eV": -1.91, "lower_mark_eV": -4.9, "upper_mark_eV": -0.2}, "La 4f": {"electrons_per_atom": 0.2, "centre_eV": -1.21, "lower_mark_eV": -4.3, "upper_mark_eV": -0.2}, "Au 5d": {"electrons_per_atom": 9.6, "centre_eV": -4.74, "lower_mark_eV": -5.2, "upper_mark_eV": -4.1}, "Al 3p": {"electrons_per_atom": 1.9, "centre_eV": -1.39, "lower_mark_eV": -3.5, "upper_mark_eV": -0.3}}, "states_at_the_fermi_level_per_eV_per_atom": 0.73, "mean_states_per_eV_per_atom_in_ranges_from_the_fermi_level": {"−1.5 to 0 eV": 0.77, "−0.3 to 0 eV": 0.81, "0 to 0.3 eV": 0.51, "0 to 1.5 eV": 1.02}, "shares_at_the_fermi_level_percent": {"La 5d": 59, "Al 3p": 22, "La 4f": 6, "Au 5d": 3, "the rest": 9}, "states_at_the_fermi_level_per_eV_per_atom_of_its_element": {"La 5d": 0.87, "La 4f": 0.092, "Au 5d": 0.18, "Al 3p": 0.43}}, "ground_state": {"method": "r²SCAN", "program": "our DFT code", "energy_above_hull_meV_per_atom": 92, "magnetic_order": "none"}, "notes_on_the_results": {"notes": ["Within 1.5 eV of the Fermi level the density of states, per eV and atom and averaged over about 0.1 eV, is highest (1.55) at the upper end of that range. Within 1.5 eV of the Fermi level it is lowest (0.44) at +0.20 eV."]}, "run_times": {"this_property": ["Our DFT code, r²SCAN single point with density of states (8 atoms, 300 k-points, 1,296-point k-mesh for the density of states): 16 s on 16 vCPUs (AMD EPYC)."]}}